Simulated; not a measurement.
{"series": "Zn in place of Al at the dislocations of Al", "what_changes": "the dislocation", "about": "These values are gathered from the members' own records, and the series may have further members that aren't given here. A pair of members is compared in the methods that have both. The methods disagree on it if two put it in opposite orders, each by more than any stated margin, and it's otherwise too close to tell if one is within that margin. Signs are counted likewise. A percentage is null where the mean size is within the margin. Agreement between methods doesn't show that they're right.", "quantities": [{"quantity": "the binding energy at the best place found, in eV (positive for attraction)", "methods_and_checks": ["Plane-wave PAW DFT, on periodic arrays of dislocations 1 to 4 nm apart. PBEsol relaxed the structures, or RPBE those of Fe, Co and Ni, and the other methods are single points. This kind of calculation narrowly missed its check against measurements. r²SCAN gave 9 of 13 bindings within a factor of 1.5 (median error 18%), while H in Al, N in Fe, O in Ta and Ag in Al were 36 to 70% too weak. Differences between like cases had 13 of 16 signs right, but a median error of 53%, where 50% was allowed. That covers only the hosts Al, Fe, Ni, Cu, Ag, Ta and W."], "members": [{"member": "1/2⟨110⟩ 60° dislocation", "PBEsol": 0.08, "r²SCAN": 0.08, "RPBE": 0.06}, {"member": "1/2⟨110⟩ edge dislocation", "PBEsol": 0.09, "r²SCAN": 0.1, "RPBE": 0.06}], "agreement": {"margin": 0.03, "all methods": {"on_each_member's_sign": {"agree": 2, "disagree": 0}, "on_each_pair's_order": {"agree": 0, "disagree": 0, "too_close_to_tell": 1}}, "r²SCAN against PBEsol": {"on_each_member's_sign": {"agree": 2, "disagree": 0}, "on_each_pair's_order": {"agree": 0, "disagree": 0, "too_close_to_tell": 1}, "mean_difference": 0.005, "mean_absolute_difference_as_percent_of_the_mean_size": 5.9, "mean_absolute_difference_in_changes_between_members_as_percent_of_their_mean_size": null}, "RPBE against PBEsol": {"on_each_member's_sign": {"agree": 2, "disagree": 0}, "on_each_pair's_order": {"agree": 0, "disagree": 0, "too_close_to_tell": 1}, "mean_difference": -0.025, "mean_absolute_difference_as_percent_of_the_mean_size": 29.4, "mean_absolute_difference_in_changes_between_members_as_percent_of_their_mean_size": null}}}]}